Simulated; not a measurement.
{"series": "Tensile strength of grain boundaries of Mo (bcc) with C", "what_changes": "the boundary, and with it the coverage", "about": "These values are gathered from the members' own records, and the series may have further members that aren't given here. A pair of members is compared in the methods that have both. The methods disagree on it if two put it in opposite orders, each by more than any stated margin, and it's otherwise too close to tell if one is within that margin. Signs are counted likewise. A percentage is null where the mean size is within the margin. Agreement between methods doesn't show that they're right.", "quantities": [{"quantity": "the ideal tensile strength, in GPa", "methods_and_checks": ["Plane-wave PAW DFT in VASP 6.6.1 (our patched build, which its runs name), at 0 K, without vibrations or spin–orbit coupling. A periodic bicrystal is stretched along its boundaries' normal, with its width held at the bulk's and no shear strain, and its atoms are relaxed at each step. The strength is the highest normal stress on that path. r²SCAN, PBEsol and RPBE each have a path of their own, on their own lattice and with their own random shaking. The cell is too small for a crack or a dislocation to start locally, so this is an ideal strength, far above a real one. In our tests, other shaking and a finer k-mesh changed 15 strengths of six boundaries by a median 2%, but one by over 10% (Cu with Bi), and moved Cu's stresses before the peak by up to 9% of its strength, and Al's by about 5%. Merely rerunning an Ir boundary that rearranges changed its strength by up to 12%. Doubling the cell's narrow side lowered the strength of Mo's Σ5 (310) by 11%, and made the Σ3 (111) of Mo and W give way sooner too, but didn't change that of NiAl's Σ5 (310). A second code, our DFT code, with the unstretched cell's height and shear relaxed, gave seven r²SCAN strengths from 5% lower to 0.5% higher. This sort passed its lab check, of the sign of a guest's effect in metals, but with no margin. By the median of two or three boundaries, r²SCAN had the right sign for 36 of 37 pairs of guest and metal that mechanical tests find embrittled, and for 4 of 6 that they find strengthened. Three of those six changes are within 2% of zero, and it wrongly has Th weaken Ir by about 30%. Two more pairs had too few values. Most of the measurements are loose, and the strengths' sizes are unchecked."], "members": [{"member": "Σ3 (111)[1-10] symmetric tilt boundary, at 5.8 atoms per nm²", "note": "In r²SCAN, PBEsol and RPBE, the boundary with C gave way in part before its highest stress, so that is a rearranged structure's, and may depend much on the steps and the shaking.", "r²SCAN": 38.6, "PBEsol": 41.1, "RPBE": 33.8}, {"member": "Σ5 (310)[001] symmetric tilt boundary, at 3.2 atoms per nm²", "r²SCAN": 33.6, "PBEsol": 34.0, "RPBE": 29.1}, {"member": "Σ9 (114)[1-10] symmetric tilt boundary, at 4.7 atoms per nm²", "r²SCAN": 38.3, "PBEsol": 38.9, "RPBE": 33.8}], "agreement": {"margin": 2.1, "all methods": {"on_each_member's_sign": {"agree": 3, "disagree": 0}, "on_each_pair's_order": {"agree": 2, "disagree": 0, "too_close_to_tell": 1}}, "PBEsol against r²SCAN": {"on_each_member's_sign": {"agree": 3, "disagree": 0}, "on_each_pair's_order": {"agree": 2, "disagree": 0, "too_close_to_tell": 1}, "mean_difference": 1.17, "mean_absolute_difference_as_percent_of_the_mean_size": 3.2, "mean_absolute_difference_in_changes_between_members_as_percent_of_their_mean_size": 42.0}, "RPBE against r²SCAN": {"on_each_member's_sign": {"agree": 3, "disagree": 0}, "on_each_pair's_order": {"agree": 2, "disagree": 0, "too_close_to_tell": 1}, "mean_difference": -4.6, "mean_absolute_difference_as_percent_of_the_mean_size": 12.5, "mean_absolute_difference_in_changes_between_members_as_percent_of_their_mean_size": 6.0}}}, {"quantity": "its change from that of the clean boundary, in per cent", "methods_and_checks": ["Plane-wave PAW DFT in VASP 6.6.1 (our patched build, which its runs name), at 0 K, without vibrations or spin–orbit coupling. A periodic bicrystal is stretched along its boundaries' normal, with its width held at the bulk's and no shear strain, and its atoms are relaxed at each step. The strength is the highest normal stress on that path. r²SCAN, PBEsol and RPBE each have a path of their own, on their own lattice and with their own random shaking. The cell is too small for a crack or a dislocation to start locally, so this is an ideal strength, far above a real one. In our tests, other shaking and a finer k-mesh changed 15 strengths of six boundaries by a median 2%, but one by over 10% (Cu with Bi), and moved Cu's stresses before the peak by up to 9% of its strength, and Al's by about 5%. Merely rerunning an Ir boundary that rearranges changed its strength by up to 12%. Doubling the cell's narrow side lowered the strength of Mo's Σ5 (310) by 11%, and made the Σ3 (111) of Mo and W give way sooner too, but didn't change that of NiAl's Σ5 (310). A second code, our DFT code, with the unstretched cell's height and shear relaxed, gave seven r²SCAN strengths from 5% lower to 0.5% higher. This sort passed its lab check, of the sign of a guest's effect in metals, but with no margin. By the median of two or three boundaries, r²SCAN had the right sign for 36 of 37 pairs of guest and metal that mechanical tests find embrittled, and for 4 of 6 that they find strengthened. Three of those six changes are within 2% of zero, and it wrongly has Th weaken Ir by about 30%. Two more pairs had too few values. Most of the measurements are loose, and the strengths' sizes are unchecked."], "members": [{"member": "Σ3 (111)[1-10] symmetric tilt boundary, at 5.8 atoms per nm²", "note": "In r²SCAN, PBEsol and RPBE, the boundary with C gave way in part before its highest stress, so that is a rearranged structure's, and may depend much on the steps and the shaking.", "r²SCAN": 1.6, "PBEsol": 4.0, "RPBE": -0.4}, {"member": "Σ5 (310)[001] symmetric tilt boundary, at 3.2 atoms per nm²", "r²SCAN": 8.7, "PBEsol": 8.7, "RPBE": 9.9}, {"member": "Σ9 (114)[1-10] symmetric tilt boundary, at 4.7 atoms per nm²", "r²SCAN": 40.0, "PBEsol": 31.3, "RPBE": 36.6}], "agreement": {"margin": 10.0, "all methods": {"on_each_member's_sign": {"agree": 1, "disagree": 0, "too_close_to_tell": 2}, "on_each_pair's_order": {"agree": 2, "disagree": 0, "too_close_to_tell": 1}}, "PBEsol against r²SCAN": {"on_each_member's_sign": {"agree": 1, "disagree": 0, "too_close_to_tell": 2}, "on_each_pair's_order": {"agree": 2, "disagree": 0, "too_close_to_tell": 1}, "mean_difference": -2.1, "mean_absolute_difference_as_percent_of_the_mean_size": 22.1, "mean_absolute_difference_in_changes_between_members_as_percent_of_their_mean_size": 28.9}, "RPBE against r²SCAN": {"on_each_member's_sign": {"agree": 1, "disagree": 0, "too_close_to_tell": 2}, "on_each_pair's_order": {"agree": 2, "disagree": 0, "too_close_to_tell": 1}, "mean_difference": -1.4, "mean_absolute_difference_as_percent_of_the_mean_size": 13.1, "mean_absolute_difference_in_changes_between_members_as_percent_of_their_mean_size": 12.0}}}]}